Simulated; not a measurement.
{"property": "binding of a point defect to a dislocation", "host": "Rh", "host_structure": "fcc", "dislocation": "1/2⟨110⟩ 60° dislocation", "burgers_vector": "1/2⟨110⟩, 2.67 Å long", "line": "⟨110⟩", "glide_plane": "{111}", "defect": "Ag in place of Rh", "series": ["Substitutes for Rh, and its vacancy, at the 1/2⟨110⟩ 60° dislocation in Rh, by defect", "Ag in place of Rh at the dislocations of Rh, by dislocation", "Substitutional Ag at the 1/2⟨110⟩ 60° dislocation in fcc elements, by host"], "definition": "The defect's energy in the perfect crystal less that at its best place found at the core, each over the same cell without it, so that a positive value means attraction. The defect is defined by the atoms added and removed, and may take any shape.", "cell": "A periodic cell of 630 atoms, 8.0 Å long along the line, has two straight dislocations of opposite sign. Each lies 24 Å from the nearest other, and the cell was strained to cancel its mean normal stresses across the line, which leaves shear stresses of up to 1.8 GPa. Like dislocations repeat every 41 Å on a glide plane, which makes a split or spread core narrower than a lone one. One dislocation takes the defect.", "method": "Plane-wave PAW DFT in our DFT code, at 0 K, with no vibrations or spin–orbit coupling. Every run has a cutoff of 330 eV (the middle of its fade, and below the program's default for many elements), with our DFT code's larger frozen core for Rh, and Gaussian smearing of 0.25 eV. PBEsol relaxed the structures, at its own lattice. The values in r²SCAN and RPBE are single points on those, scaled to each one's own volume. Each supercell's energy follows our DFT code's search for lower electronic states, magnetic ones included. The reference is a perfect supercell of 243 atoms with the same length along the line. Forces are under 0.02 eV/Å, with the atoms over 11 Å across the line from the defect held, on a 1×1×2 k-mesh that is shifted by a quarter step. Half-shifted meshes of 2×3×8 and 3×3×8 in the two cells, run from the same moments with no new search, change PBEsol's binding by +0.02 eV, which is added to each method's value. They also decide between places within 0.08 eV.", "search": "At the core the learned potential PET-MAD made 42 relaxations, from unlike sites and from random leaps. DFT relaxed 5 structures: the lowest of those and some sites picked for their strain or bonding. The perfect crystal was searched likewise, with 1 in DFT.", "known_errors": "This kind of calculation narrowly missed its check against measurements. r²SCAN gave 9 of 13 bindings within a factor of 1.5 (median error 18%), while H in Al, N in Fe, O in Ta and Ag in Al were 36 to 70% too weak. Differences between like cases had 13 of 16 signs right, but a median error of 53%, where 50% was allowed. That covers only the hosts Al, Fe, Ni, Cu, Ag, Ta and W. In a test with embedded-atom potentials, this cell bound a vacancy 15% more strongly in Al and 26% more strongly in Cu than a cell over twice as wide. In 5 DFT repeats, a line at least half as long again changed the binding by 0.015 eV (3%) on average. In 11 random cases, a search twice as wide and from another seed changed none by over 0.03 eV (3%). On nine bindings in Al, Cu, Mo and W, eight of them in smaller cells, r²SCAN in VASP differed by 0.012 eV (2%) on average, and by at most 0.035 eV (9%). On 27 in Al, Nb and Ta it differed by 0.029 eV (4%) on average, and most for Fe, whose moments differed too: by 0.12 eV (14%) in Ta, and by 0.23 eV in Nb, where our DFT code found no binding. In 58 tests of r²SCAN, PBEsol and RPBE on small cells, these settings gave forces within 0.5% of those at 600 eV with the default cores.", "binding_energy_eV": {"PBEsol": 0.52, "r²SCAN": 0.54, "RPBE": 0.51}, "agreement": "All find attraction. They span 0.03 eV, or 6% of their mean size.", "by_place": {"about": "PBEsol's binding at each unlike place that it relaxed, on the relaxations' mesh, plus the finer meshes' change of the best place's binding. So the other rows can be 0.1 eV off.", "columns": ["x from the core's middle (Å)", "y", "the clean site's volume (% over the crystal's)", "nearest atoms", "binding (eV)"], "rows": [[-2.7, 1.3, 7.3, "13 Rh at 2.64–3.19 Å", 0.52], [4.7, 1.4, 5.1, "13 Rh at 2.64–3.25 Å", 0.45], [6.0, -0.8, -0.8, "11 Rh at 2.56–2.75 Å", 0.14], [3.1, -11.9, -0.2, "12 Rh at 2.70–2.73 Å", 0.01, "between the dislocations"], [-4.4, -3.1, -3.2, "12 Rh at 2.62–2.77 Å", -0.12]]}, "structures_in_PBEsol": {"about": "Of the main states. Atoms are given in Å from the guest, with z along the line, and at the core y normal to {111}. The crystal's nearest neighbours are 2.67 Å apart. A Löwdin charge depends on its basis, and suits only a comparison of the two places.", "clean_core": {"atoms_unlike_the_crystal's_by_common_neighbour_analysis_in_2.67_ang_of_line": {"hcp": 7, "other": 3}}, "at_the_core": {"ang_from_the_core's_middle": 3.0, "side": "away from the extra half-plane (stretched)", "clean_site's_Voronoi_volume_percent_over_the_crystal's": 7.3, "nearest_atoms": "13 Rh at 2.64–3.19 Å", "ang_off_its_site": 0.06, "host_atoms_that_moved_over_0.3_bonds": 0, "Lowdin_charge_e": 0.47, "moment_added_to_the_cell_muB": 0.0, "atoms": ["Ag 0.00 0.00 0.00", "Rh -0.15 -2.31 1.26", "Rh -0.88 2.19 -1.25", "Rh 0.04 -0.02 -2.70", "Rh 0.04 0.00 2.71", "Rh -0.15 -2.31 -1.45", "Rh 1.67 2.16 0.15", "Rh -0.87 2.18 1.46", "Rh 2.59 0.00 -1.32", "Rh -2.60 0.06 1.35", "Rh 2.59 0.01 1.38", "Rh -2.61 0.05 -1.35", "Rh 2.04 -2.22 -0.11", "Rh -2.33 -2.18 -0.07", "Rh 1.60 2.12 -2.52", "Rh 1.61 2.13 2.81", "Rh 2.03 -2.22 2.56", "Rh -3.26 2.25 0.08"]}, "in_the_perfect_crystal": {"nearest_atoms": "12 Rh at 2.70–2.72 Å", "ang_off_its_site": 0.0, "host_atoms_that_moved_over_0.3_bonds": 0, "Lowdin_charge_e": 0.5, "moment_added_to_the_cell_muB": 0.0, "atoms": ["Ag 0.00 0.00 0.00", "Rh 0.00 0.00 2.70", "Rh 0.00 0.00 -2.70", "Rh -0.78 2.22 -1.35", "Rh -0.78 2.22 1.35", "Rh 0.78 -2.22 1.35", "Rh 0.78 -2.22 -1.35", "Rh -2.35 0.00 1.35", "Rh 2.35 0.00 -1.35", "Rh -2.35 0.00 -1.35", "Rh 2.35 0.00 1.35", "Rh -1.57 -2.22 0.00", "Rh 1.57 2.22 0.00", "Rh 1.54 2.18 2.67", "Rh 1.54 2.18 -2.67", "Rh -1.54 -2.18 2.67", "Rh -1.54 -2.18 -2.67", "Rh -3.08 2.18 0.00", "Rh 3.08 -2.18 0.00"]}}, "run_times": ["PBEsol relaxation of the host alone in the dipole's cell, with a search for lower electronic states, in our DFT code (630 atoms): 153 s on one H200.", "a search of a defect's sites and shapes, with the learned potential PET-MAD, 2 runs (243 to 630 atoms): 141 to 218 s each on 16 vCPUs (AMD EPYC).", "PBEsol relaxation of the defect in the dipole's cell, with a search for lower electronic states, in our DFT code, 4 runs (630 atoms): 136 to 144 s each on one H200.", "PBEsol relaxation of the defect in the dipole's cell, with a search for lower electronic states, in our DFT code (630 atoms): 141 s on one H100.", "PBEsol single point of the host alone in the dipole's cell, on a finer mesh, in our DFT code (630 atoms): 138 s on one H200.", "PBEsol single point of the defect in the dipole's cell, on a finer mesh, in our DFT code, 2 runs (630 atoms): 135 to 138 s each on one H200.", "r²SCAN single point of the defect in the dipole's cell, with a search for lower electronic states, in our DFT code (630 atoms): 246 s on one H200.", "r²SCAN single point of the host alone in the dipole's cell, with a search for lower electronic states, in our DFT code (630 atoms): 235 s on one H200.", "RPBE single point of the defect in the dipole's cell, with a search for lower electronic states, in our DFT code (630 atoms): 145 s on one H200.", "RPBE single point of the host alone in the dipole's cell, with a search for lower electronic states, in our DFT code (630 atoms): 135 s on one H200.", "PBEsol relaxation of the host alone in the perfect supercell, with a search for lower electronic states, in our DFT code (243 atoms): 627 s on 16 vCPUs (AMD EPYC).", "PBEsol relaxation of the defect in the perfect supercell, with a search for lower electronic states, in our DFT code (243 atoms): 540 s on 16 vCPUs (AMD EPYC).", "PBEsol single point of the host alone in the perfect supercell, on a finer mesh, in our DFT code (243 atoms): 26 s on one H100.", "PBEsol single point of the defect in the perfect supercell, on a finer mesh, in our DFT code (243 atoms): 24 s on one H200.", "r²SCAN single point of the defect in the perfect supercell, with a search for lower electronic states, in our DFT code (243 atoms): 874 s on 16 vCPUs (AMD EPYC).", "r²SCAN single point of the host alone in the perfect supercell, with a search for lower electronic states, in our DFT code (243 atoms): 1,103 s on 16 vCPUs (AMD EPYC).", "RPBE single point of the defect in the perfect supercell, with a search for lower electronic states, in our DFT code (243 atoms): 508 s on 16 vCPUs (AMD EPYC).", "RPBE single point of the host alone in the perfect supercell, with a search for lower electronic states, in our DFT code (243 atoms): 514 s on 16 vCPUs (AMD EPYC)."]}